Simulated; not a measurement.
{"property": "how strain changes a point defect's energies", "host": "wurtzite GaN", "formula": "GaN", "defect": "Rh on a site of Ga", "symbol": "Rh_Ga", "method": "Plane-wave PAW DFT, in a supercell of 300 sites with one k-point at Γ, Gaussian smearing of 0.01 eV and no symmetry, at 0 K and without vibrations, dispersion or spin–orbit coupling. Each charge starts from its own lowest site, structure and spin, which a search of many sites, rebonded shapes and random moves had found in r²SCAN and HSE06, without strain. HSE06 relaxed the atoms to 0.005 eV/Å without strain, and to 0.01 at each strain of the series. DD-r²SCAN and r²SCAN each moved the atoms again, without strain. Each method has its own lattice and elastic constants, and its cutoff's middle is 510 eV in HSE06, 570 eV in DD-r²SCAN and 570 eV in r²SCAN. DD-r²SCAN is a dielectric-dependent global hybrid on r²SCAN, whose 18.4% of exact exchange is the inverse of r²SCAN's optical permittivity. G₀W₀ gives only the slope of the host's gap, on r²SCAN's orbitals and lattice and among 6×6×2 k-points, and warned that its gap or screening isn't converged. Each relaxed cell was searched for lower electronic states, with an open shell's net spin held. A strained one starts from the unstrained structure and magnetic order, so another form may come lower under strain. Dipoles come from the stress less the perfect supercell's, averaged over the defect's own symmetry. Charged formation energies have Kumagai and Oba's correction, with r²SCAN's static permittivity and its slope in the strain. Their dipoles take the band edge's own slope, in place of the program's estimated offset.", "known_error": "Against measurements, and as a share of their mean size, HSE06 missed the volumes of 12 dopants in Si, Ge, GaAs and diamond by 20% on average, the pressure shifts of 16 levels in Si, Ge, GaAs and InP by 19%, and the traceless dipoles of 6 defects in Si and diamond by 26%, with every clear sign right. Most of those levels' shifts are largely the band's own. No other host was checked, and so no oxide or nitride.", "definitions": "Strain and stress are positive in tension. The conventional cell's a lies along x and its b in the plane of x and y, and tensors are listed as xx, yy, zz, yz, xz and xy. The elastic dipole is minus the formation energy's slope in the strain, with the atoms' chemical potentials fixed. The relaxation volume is that energy's slope in the pressure, where 1 Å³ is 6.24 meV/GPa. It's the crystal's change of volume at a fixed number of sites. An atom's listed neighbours are only its nearest, and may leave out bonds that are over about a tenth longer. A charged defect's values depend on where its electrons go, and have the Fermi level tied to the valence band's top unless they name the conduction band. Where a strain splits either edge, dipoles and slopes take its mean, while the series takes the highest valence state and the lowest conduction one. Under biaxial strain the crystal is a film on the named plane with a free face, and under uniaxial stress a bar along the named direction with free sides, both by linear elasticity. Slopes are for the printed orientation under each equivalent plane or direction. The series takes at each sign the one that lowers the energy most, as if the defect could turn. Each charge is oriented and turned by itself, so the difference of two charges' printed slopes needn't be a level's. The values hold only for the printed form and its copies under the host's symmetry. Any form on an unlike site or along an unlike bond (basal instead of along c, or the reverse) wasn't strained, though it can lie close in energy and have slopes of the other sign.", "notes": ["By the search it can also take the charge +2, at which it wasn't strained."], "host_crystal": {"space_group": "P6_3mc", "a_b_c_Å": {"HSE06": [3.185, 3.185, 5.178], "DD-r²SCAN": [3.171, 3.171, 5.157], "r²SCAN": [3.184, 3.184, 5.184]}, "volume_per_atom_Å3": {"HSE06": 11.37, "DD-r²SCAN": 11.23, "r²SCAN": 11.38}, "bulk_modulus_GPa": {"HSE06": 199, "DD-r²SCAN": 209, "r²SCAN": 196}, "elastic_constants_in_HSE06_GPa": {"C11": 368, "C12": 134, "C13": 96, "C33": 402, "C44": 101, "C66": 117}, "band_gap_eV": {"HSE06": 3.22, "DD-r²SCAN": 3.81, "r²SCAN": 2.37}, "gap_under_pressure_meV_per_GPa": {"HSE06": 38.6, "DD-r²SCAN": 37.6, "r²SCAN": 35.7, "G₀W₀": 46.2}, "dipole_to_add_per_unit_charge_for_the_conduction_band_in_HSE06_eV": [5.9, 5.9, 11.2, 0.0, 0.0, 0.0]}, "states": [{"charge": 1, "net_spin_μB": 1, "structure_in_HSE06": {"point_group_within_0.04_Å": "m", "in_words": "One Rh has 4 N at 1.95 to 1.99 Å, and lies on a site of Ga, which in the perfect crystal has 4 neighbours at a mean 1.95 Å. The largest moments, in μB, are 0.56 on Rh, 0.13 on N and 0.13 on N.", "nearest_atoms_Å": ["Rh 0.00 0.00 0.00", "N 1.62 0.94 -0.55", "N 0.03 0.02 1.98", "N -1.60 1.04 -0.55", "N 0.10 -1.91 -0.55"]}, "Bader_charges_and_volumes_in_HSE06": "Rh +1.10 e and 14.0 Å³; the perfect host's Ga +1.69 e and 9.1 Å³; the perfect host's N -1.69 e and 13.7 Å³", "elastic_dipole_eV": {"HSE06": [4.6, 7.9, -1.2, -0.1, -0.1, -2.9], "DD-r²SCAN": [5.2, 8.6, -1.1, -0.1, -0.1, -2.9], "r²SCAN": [5.4, 8.6, -0.6, -0.1, -0.2, -2.8]}, "relaxation_volume_Å3": {"HSE06": 3.0, "DD-r²SCAN": 3.2, "r²SCAN": 3.6}, "relaxation_volume_with_the_Fermi_level_at_the_conduction_band_Å3": {"HSE06": 9.2, "DD-r²SCAN": 9.3, "r²SCAN": 9.3}, "slopes_of_the_formation_energy": {"meV_per_%_of_biaxial_strain": {"(0 0 1)": {"HSE06": -131, "DD-r²SCAN": -143, "r²SCAN": -143}}, "meV_per_%_of_strain_under_uniaxial_stress": {"[1 0 0], [1 1 0]": {"HSE06": -23, "DD-r²SCAN": -26, "r²SCAN": -27}, "[0 1 0]": {"HSE06": -88, "DD-r²SCAN": -93, "r²SCAN": -91}}}}, {"charge": 0, "net_spin_μB": 2, "structure_in_HSE06": {"point_group_within_0.04_Å": "3m", "in_words": "One Rh has 4 N at 1.99 to 2.07 Å, and lies on a site of Ga, which in the perfect crystal has 4 neighbours at a mean 1.95 Å. The largest moments, in μB, are 1.25 on Rh, 0.16 on N, 0.16 on N and 0.16 on N.", "nearest_atoms_Å": ["Rh 0.00 0.00 0.00", "N 0.00 0.00 1.99", "N 1.72 -0.99 -0.59", "N 0.00 1.98 -0.59", "N -1.72 -0.99 -0.59"]}, "Bader_charges_and_volumes_in_HSE06": "Rh +0.96 e and 15.1 Å³", "elastic_dipole_eV": {"HSE06": [7.4, 7.4, 0.0, 0.0, 0.0, 0.0], "DD-r²SCAN": [8.1, 8.1, 0.4, 0.0, 0.0, 0.0], "r²SCAN": [7.6, 7.6, 0.4, 0.0, 0.0, 0.0]}, "relaxation_volume_Å3": {"HSE06": 4.0, "DD-r²SCAN": 4.2, "r²SCAN": 4.3}, "slopes_of_the_formation_energy": {"meV_per_%_of_biaxial_strain": {"(0 0 1)": {"HSE06": -149, "DD-r²SCAN": -159, "r²SCAN": -150}}, "meV_per_%_of_strain_under_uniaxial_stress": {"[1 0 0], [1 1 0], [0 1 0]": {"HSE06": -51, "DD-r²SCAN": -54, "r²SCAN": -51}}}}, {"charge": -1, "net_spin_μB": 3, "structure_in_HSE06": {"point_group_within_0.04_Å": "3m", "in_words": "One Rh has 4 N at 2.13 Å, and lies on a site of Ga, which in the perfect crystal has 4 neighbours at a mean 1.95 Å. The largest moments, in μB, are 2.05 on Rh, 0.15 on N, 0.15 on N and 0.15 on N.", "nearest_atoms_Å": ["Rh 0.00 0.00 0.00", "N 0.00 0.00 2.13", "N 1.74 -1.00 -0.71", "N 0.00 2.00 -0.71", "N -1.74 -1.00 -0.71"]}, "Bader_charges_and_volumes_in_HSE06": "Rh +0.78 e and 16.2 Å³", "elastic_dipole_eV": {"HSE06": [6.8, 6.8, 9.9, 0.0, 0.0, 0.0], "DD-r²SCAN": [7.5, 7.5, 10.6, 0.0, 0.0, 0.0], "r²SCAN": [6.3, 6.3, 9.8, 0.0, 0.0, 0.0]}, "relaxation_volume_Å3": {"HSE06": 6.3, "DD-r²SCAN": 6.5, "r²SCAN": 6.1}, "relaxation_volume_with_the_Fermi_level_at_the_conduction_band_Å3": {"HSE06": 0.1, "DD-r²SCAN": 0.5, "r²SCAN": 0.4}, "slopes_of_the_formation_energy": {"meV_per_%_of_biaxial_strain": {"(0 0 1)": {"HSE06": -89, "DD-r²SCAN": -98, "r²SCAN": -81}}, "meV_per_%_of_strain_under_uniaxial_stress": {"[1 0 0], [1 1 0], [0 1 0]": {"HSE06": -30, "DD-r²SCAN": -33, "r²SCAN": -27}}}}], "levels": [{"transition": "(+1/0)", "above_the_valence_band_eV": {"HSE06": 1.45, "DD-r²SCAN": 1.62, "r²SCAN": 1.1}, "growth_of_its_distance_from_the_valence_band_meV_per_GPa": {"HSE06": 6, "DD-r²SCAN": 6, "r²SCAN": 4}, "growth_of_its_distance_from_the_conduction_band_meV_per_GPa": {"HSE06": 33, "DD-r²SCAN": 32, "r²SCAN": 32}}, {"transition": "(0/-1)", "above_the_valence_band_eV": {"HSE06": 2.07, "DD-r²SCAN": 2.2, "r²SCAN": 1.66}, "growth_of_its_distance_from_the_valence_band_meV_per_GPa": {"HSE06": 15, "DD-r²SCAN": 15, "r²SCAN": 12}, "growth_of_its_distance_from_the_conduction_band_meV_per_GPa": {"HSE06": 24, "DD-r²SCAN": 23, "r²SCAN": 24}}], "agreement_of_the_methods": "Each of the defect's volumes and slopes has 3 methods. Of the 15 that aren't close to zero, they agree on every sign, and their range is a median 7% of the largest size. They agree on the order of the charges' volumes.", "series_in_HSE06": {"hydrostatic_pressure": {"volume_change_%": [-1.5, 0.0, 1.5], "pressure_GPa": [3.09, 0.0, -2.88], "band_gap_eV": [3.341, 3.225, 3.11], "charge_+1": {"change_in_formation_energy_meV": [57, 0, -55], "the_same_at_the_conduction_band_meV": [173, 0, -170], "mean_distance_from_Rh_to_its_4_nearest_N_Å": [1.97, 1.977, 1.985]}, "charge_0": {"change_in_formation_energy_meV": [75, 0, -73], "mean_distance_from_Rh_to_its_4_nearest_N_Å": [2.039, 2.048, 2.057]}, "charge_-1": {"change_in_formation_energy_meV": [118, 0, -116], "mean_distance_from_Rh_to_its_4_nearest_N_Å": [2.118, 2.128, 2.139]}, "(+1/0)_above_the_valence_band_eV": [1.47, 1.453, 1.435], "(0/-1)_above_the_valence_band_eV": [2.111, 2.068, 2.024]}, "biaxial_strain_on_(0 0 1)": {"strain_%": [-2.0, -1.0, 0.0, 1.0, 2.0], "stress_GPa": [-9.77, -4.71, 0.0, 4.37, 8.4], "volume_change_per_unit_strain": 1.52, "band_gap_eV": [3.321, 3.282, 3.225, 3.094, 2.944], "rise_of_the_valence_top_beyond_its_mean_slope_meV": [15, 4, 0, 62, 137], "charge_+1": {"change_in_formation_energy_meV": [271, 134, 0, -71, -132], "the_same_at_the_conduction_band_meV": [367, 191, 0, -202, -413], "mean_distance_from_Rh_to_its_4_nearest_N_Å": [1.961, 1.969, 1.977, 1.986, 1.995]}, "charge_0": {"change_in_formation_energy_meV": [289, 147, 0, -150, -302], "mean_distance_from_Rh_to_its_4_nearest_N_Å": [2.029, 2.038, 2.048, 2.059, 2.069]}, "charge_-1": {"change_in_formation_energy_meV": [147, 81, 0, -152, -321], "mean_distance_from_Rh_to_its_4_nearest_N_Å": [2.105, 2.116, 2.128, 2.141, 2.153]}, "(+1/0)_above_the_valence_band_eV": [1.471, 1.466, 1.453, 1.374, 1.283], "(0/-1)_above_the_valence_band_eV": [1.926, 2.002, 2.068, 2.065, 2.049]}, "uniaxial_stress_along_[1 0 0]_unless_another_is_named": {"strain_%": [-1.0, 0.0, 1.0], "stress_GPa": [-3.15, 0.0, 3.02], "volume_change_per_unit_strain": 0.52, "band_gap_eV": [3.206, 3.225, 3.166], "rise_of_the_valence_top_beyond_its_mean_slope_meV": [39, 0, 36], "charge_+1": {"direction": ["[1 0 0]", null, "[0 1 0]"], "change_in_formation_energy_meV": [46, 0, -54], "the_same_at_the_conduction_band_meV": [27, 0, -113], "mean_distance_from_Rh_to_its_4_nearest_N_Å": [1.975, 1.977, 1.98]}, "charge_0": {"change_in_formation_energy_meV": [46, 0, -56], "mean_distance_from_Rh_to_its_4_nearest_N_Å": [2.045, 2.048, 2.052]}, "charge_-1": {"change_in_formation_energy_meV": [-11, 0, -67], "mean_distance_from_Rh_to_its_4_nearest_N_Å": [2.124, 2.128, 2.133]}, "(+1/0)_above_the_valence_band_eV": [1.452, 1.453, 1.45], "(0/-1)_above_the_valence_band_eV": [2.011, 2.068, 2.056]}}, "run_times": ["HSE06 relaxation and search for lower states of the perfect supercell, in the DFT code (300 atoms): 44 s on one H100.", "HSE06 relaxation and search for lower states, in the DFT code, 3 runs (300 atoms): 1,504 to 2,617 s each on 32 vCPUs (AMD EPYC, AMD EPYC 9755, Intel Xeon).", "HSE06 relaxations and searches for lower states under strain of the perfect supercell, in the DFT code, 4 runs (300 atoms): 83 to 145 s each on one H200.", "HSE06 relaxations and searches for lower states under strain, in the DFT code, 3 runs (300 atoms): 337 to 518 s each on one H100.", "DD-r²SCAN relaxation and search for lower states of the perfect supercell, in the DFT code (300 atoms): 58 s on one H200.", "DD-r²SCAN relaxation and search for lower states, in the DFT code, 3 runs (300 atoms): 82 to 99 s each on one H100.", "r²SCAN relaxation and search for lower states of the perfect supercell, in the DFT code (300 atoms): 103 s on 32 vCPUs (AMD EPYC).", "r²SCAN relaxation and search for lower states, in the DFT code, 3 runs (300 atoms): 266 to 513 s each on 32 vCPUs (Intel Xeon)."]}